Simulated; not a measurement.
{"formula": "Ti5RhIr6", "space_group": "Immm", "property": "Bader charges", "method": {"name": "r²SCAN, with Bader's analysis of the density", "program": "our DFT code", "known_error": "In our tests on over 100 crystals, our DFT code's and VASP's mean charges of an element differed by 0.01 e in the median, and by about 0.3 e at most, in perchlorates, where our DFT code's match a calculation with all the electrons."}, "notes": ["Sites are numbered by element in the order of the structure's list, and are given only where an element's atoms differ by 0.05 e or more.", "A Bader charge is not an oxidation state: in a salt it's usually smaller, and in an alloy it also counts how the atoms share the space.", "Our own script averages the atoms' charges, and gives any maximum of the density on a bond between two like atoms of a non-metal or metalloid to those atoms.", "Electrons between the atoms, as in an electride, count as an atom's unless the density has a maximum there.", "The values leave out spin–orbit coupling."], "structure": {"cell": {"a": 4.097, "b": 7.024, "c": 12.259}, "sites": [["Ti", "2a", 0, 0, 0], ["Ti", "4i", 0, 0, 0.3601], ["Ti", "4j", 0.5, 0, 0.1841], ["Rh", "2d", 0.5, 0, 0.5], ["Ir", "4h", 0, 0.2816, 0.5], ["Ir", "8l", 0, 0.2318, 0.1684]], "relaxed_in": "r²SCAN", "starting_structure": "a guess, made by putting other elements into another crystal's structure, and relaxing or resizing it with learned potentials"}, "values": {"mean_charges_e": {"Ti": 1.58, "Rh": -0.36, "Ir": -1.26}, "charges_of_unlike_sites_e": {"Ir1": -1.18, "Ir2": -1.3}, "mean_basin_volumes_Å3": {"Ti": 8.6, "Rh": 15.4, "Ir": 19.6}}, "ground_state": {"method": "r²SCAN", "program": "our DFT code", "energy_above_hull_meV_per_atom": 12, "magnetic_order": "none"}, "run_times": {"this_property": ["Our DFT code, r²SCAN single point with Bader charges (12 atoms, 480 k-points): 40 s on 4 vCPUs (AMD EPYC)."]}}